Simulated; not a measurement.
{"series": "Thermal ALD on Ru(10-11) with O2 and then H2", "what_changes": "the metal's precursor", "about": "These values are gathered from the members' own records, and the series may have further members that aren't given here. A pair of members is compared in the methods that have both. The methods disagree on it if two put it in opposite orders, each by more than any stated margin, and it's otherwise too close to tell if one is within that margin. Signs are counted likewise. A percentage is null where the mean size is within the margin. Agreement between methods doesn't show that they're right.", "quantities": [{"quantity": "the lowest temperature at which the film grows, limited or not, in K", "methods_and_checks": ["Our own mean-field simulations of thermal ALD on one face of the film, every 25 °C from 50 to 650 °C, with rate constants from plane-wave DFT: rev-vdW-DF2's structures and vibrations, and each functional's single points. Doses are 10 Pa of the precursor for 2 s and 100 Pa of each co-reactant for 10 s. optB88-vdW is close kin to rev-vdW-DF2, and RPBE has no dispersion, which can give a molecule a false barrier to landing. The model has only the film's own surface and buries free carbon only where a quantity says so, so it can miss the decomposition that ends a real window. It assumes that by-products never return, so that an uphill cycle can run, that a dose of Si or B limits itself, and that just one layer of a compound film can react in a cycle, and mixes freely. It also assumes that H and a co-reactant's own species don't crowd the precursor's, though in DFT's layers they do. Many windows rest on that, so a note gives rev-vdW-DF2's value with shared crowding where it differs. Each cycle has its own list of steps, whose choice can change a carbon-bearing precursor's growth hundreds of times, and decide whether there is any. A full layer can jam, since a step's products need their whole size in it, which can give a false lack of growth. Growth counts as the film's where it's near its composition, the precursor doesn't go on depositing with its residues, and no one foreign solid stays favoured, with over one atom a nm² of its foreign elements on the face, through all the doses (in unlimited growth, the precursor's) of the last cycle, or of most of the last ones where they swing. One usually is after some dose, so a real film may be impure. Growth doesn't count as self-limited where a longer dose of the precursor, or of a co-reactant with Al or Zn, was found to raise the deposit steeply, to several layers. All four functionals put every checked deposition from a halide, a carbonyl or RuO4 too far uphill, by about half of its enthalpy's mean size, so a lack of growth, or etching, may be false even where they agree. This model missed our pass mark against published processes (70% of each outcome right, and temperatures within 50 K, better than guessing their median and 75% in order). So did an earlier version, whose cases guided its changes. It ran at its own doses, on flat faces, and is fitted to no case, but wasn't built blind to any. Growth counted, self-limited or not, at any temperature that the paper tried, unless one foreign solid stayed favoured. The figures are rev-vdW-DF2's. Its new cases are too few for a pass. Of 6 processes that grew the metal, it grew it in 3, but all of those are just old cases with one more dose. In 6 that grew an oxide or a nitride, it grew no metal, but nothing else either. For 7 precursors, its temperatures of decomposition were a mean 219 K from the published ones (42% of the absolute temperature; +162 K with its sign), or 120 K (23%; +40 K) if their carbon can become graphite, against 85 K for guessing their median. Many of the published ones are only upper bounds, and one is disputed. On the old cases, which are no test of the changes, it grew the metal in 19 of the 24 that did (RPBE in 4, and rev-vdW-DF2 in 2 if every adsorbate crowds every other), and wrongly in 3 of the 11 that didn't. It was off by 78 K (16%; +58 K) in 18 lowest reported temperatures of growth, against 47 K for guessing, and by 267 K (50%; +255 K) in 8 of decomposition, or 126 K (24%; +37 K) with graphite, against 86 K. Temperatures outside 50 to 650 °C count as those ends, and without graphite 9 of the 15 precursors didn't decompose below 650 °C. Most of the processes that grew the metal burn the ligands of Ru, Rh or Ir, and none confirms the model's growth from a chloride, or of a silicide or an aluminide. The model also missed our pass mark on published processes for Co, Cu, Ni, Pt, W and four nitrides, with no silicide or aluminide among them. They were listed beforehand, but the model was then changed after runs on closely related cycles, and a few weren't calculated. In rev-vdW-DF2 it grew the metal in 13 of 15 that did (7 if every adsorbate crowds every other, and 4 in RPBE), though two of those were only a Cu precursor's own decomposition. The count stayed at 13 until more of nitrogen's steps were added, which made it 14, but that came after these results had been seen, so the gain is no test. It grew the metal in just 2 of 12 more that had been set aside as poorer tests. It grew a conducting nitride in 2 of 10 that did, and only from 450 °C. Of 28 that gave an oxide, another nitride or nothing, it wrongly grew the conductor in 11 (4 with that crowding), and nothing in 14. With O₂ or O₃ as the only co-reactant, all 12 processes of Co, Cu, Ni and W really gave oxides, but it gave the metal in 7. It was off by a mean 122 K (23% of the absolute temperature; +89 K with its sign) in 11 lowest reported temperatures of growth, most of all on the nitrides, against 79 K for guessing their median. In 11 temperatures of decomposition, many only bounds and none on Cu or Ni, it was off by 264 K (51%; +264 K), or 135 K (26%; +84 K) with graphite, against 66 K. Those figures count as 650 °C the 2 that didn't grow below that, and the 7 that didn't decompose (1 with graphite)."], "members": [{"member": "Ru(C2H5)Cp(CO)2", "note": "With shared crowding, 748 K. The model keeps such atoms on top, for another dose to remove, so a real film may be less pure, or that solid. The precursor's carbon has no sink in the model's main runs, so any that stays shuts the face, and limits the growth by assumption. A lack of deposition by the precursor alone, or a window's upper end, is therefore no sign that it's stable. Only bare C atoms and chains become graphite, so any other fragments can jam the face, and delay that by over 100 K. RuO3 leaves as fast as its vapour pressure in the model allows at 625 to 650 °C in r²SCAN+rVV10. That rate is an upper bound, and the pressure can be several powers of ten off, so any etching, onset or end of growth there is unsure. Near or below the simulated amounts of O*, DFT's layers rebuild the face or react, so their saturation is unsure, and a real face may go on reacting.", "rev-vdW-DF2": 448.0, "r²SCAN+rVV10": 448.0, "optB88-vdW": 448.0, "RPBE": 448.0}, {"member": "Ru(C6H6)(chd)", "note": "None up to 923 K in RPBE. With shared crowding, 748 K. The cycles already deposit from 373 K in r²SCAN+rVV10 (solid C), and only the favouring of that solid keeps this from counting. How much of it would form wasn't calculated. The model keeps such atoms on top, for another dose to remove, so a real film may be less pure, or that solid. The precursor's carbon has no sink in the model's main runs, so any that stays shuts the face, and limits the growth by assumption. A lack of deposition by the precursor alone, or a window's upper end, is therefore no sign that it's stable. Only bare C atoms and chains become graphite, so any other fragments can jam the face, and delay that by over 100 K. RuO3 leaves as fast as its vapour pressure in the model allows at 625 to 650 °C in r²SCAN+rVV10. That rate is an upper bound, and the pressure can be several powers of ten off, so any etching, onset or end of growth there is unsure. Only thresholds tell the two apart, so it may still rise in step with the dose. Near or below the simulated amounts of O*, DFT's layers rebuild the face or react, so their saturation is unsure, and a real face may go on reacting.", "rev-vdW-DF2": 373.0, "r²SCAN+rVV10": 398.0, "optB88-vdW": 373.0}, {"member": "Ru(CH2CHCHCH2)(PhEt)", "note": "Perhaps lower in r²SCAN+rVV10 and optB88-vdW. With shared crowding, 523 K. The model keeps such atoms on top, for another dose to remove, so a real film may be less pure, or that solid. As the precursor lands, a ligand already lets go of much of its hold on the metal, so its binding includes that, and its first barriers aren't those of the whole molecule. Whether a search finds such a form is partly chance, and can make similar precursors' binding differ by over 2 eV. The precursor's carbon has no sink in the model's main runs, so any that stays shuts the face, and limits the growth by assumption. A lack of deposition by the precursor alone, or a window's upper end, is therefore no sign that it's stable. In the other limit, if its carbon can also become graphite with no barrier, which may be too easy, the precursor alone first goes on depositing at 400 °C in rev-vdW-DF2. Only bare C atoms and chains become graphite, so any other fragments can jam the face, and delay that by over 100 K. RuO3 leaves as fast as its vapour pressure in the model allows at 625 to 650 °C in r²SCAN+rVV10. That rate is an upper bound, and the pressure can be several powers of ten off, so any etching, onset or end of growth there is unsure. At 50 to 75 °C in rev-vdW-DF2; 75 and 125 to 175 °C in RPBE the cycles don't settle, but swing, and their mean is given. Such swings need the model's uniform layer, and may not be real. Near or below the simulated amounts of O*, DFT's layers rebuild the face or react, so their saturation is unsure, and a real face may go on reacting.", "rev-vdW-DF2": 398.0, "RPBE": 348.0}, {"member": "Ru(EtCp)(dmpd)", "note": "None up to 923 K in RPBE. The model keeps such atoms on top, for another dose to remove, so a real film may be less pure, or that solid. The precursor's carbon has no sink in the model's main runs, so any that stays shuts the face, and limits the growth by assumption. A lack of deposition by the precursor alone, or a window's upper end, is therefore no sign that it's stable. Only bare C atoms and chains become graphite, so any other fragments can jam the face, and delay that by over 100 K. RuO3 leaves as fast as its vapour pressure in the model allows at 625 to 650 °C in r²SCAN+rVV10. That rate is an upper bound, and the pressure can be several powers of ten off, so any etching, onset or end of growth there is unsure. Near or below the simulated amounts of O*, DFT's layers rebuild the face or react, so their saturation is unsure, and a real face may go on reacting.", "rev-vdW-DF2": 448.0, "r²SCAN+rVV10": 473.0, "optB88-vdW": 473.0}, {"member": "Ru(EtCp)2", "note": "None up to 923 K in RPBE. With shared crowding, 623 K. The model keeps such atoms on top, for another dose to remove, so a real film may be less pure, or that solid. The precursor's carbon has no sink in the model's main runs, so any that stays shuts the face, and limits the growth by assumption. A lack of deposition by the precursor alone, or a window's upper end, is therefore no sign that it's stable. Only bare C atoms and chains become graphite, so any other fragments can jam the face, and delay that by over 100 K. RuO3 leaves as fast as its vapour pressure in the model allows at 625 to 650 °C in r²SCAN+rVV10. That rate is an upper bound, and the pressure can be several powers of ten off, so any etching, onset or end of growth there is unsure. Near or below the simulated amounts of O*, DFT's layers rebuild the face or react, so their saturation is unsure, and a real face may go on reacting.", "rev-vdW-DF2": 448.0, "r²SCAN+rVV10": 473.0, "optB88-vdW": 473.0}, {"member": "Ru(Me-amd)2(CO)2", "note": "None up to 923 K in RPBE. With shared crowding, 523 K. The cycles already deposit from 373 K in rev-vdW-DF2 (solid C) and 398 K in r²SCAN+rVV10 (solid C), and only the favouring of that solid keeps this from counting. How much of it would form wasn't calculated. The model keeps such atoms on top, for another dose to remove, so a real film may be less pure, or that solid. As the precursor lands, a ligand already lets go of much of its hold on the metal, so its binding includes that, and its first barriers aren't those of the whole molecule. Whether a search finds such a form is partly chance, and can make similar precursors' binding differ by over 2 eV. The precursor's carbon has no sink in the model's main runs, so any that stays shuts the face, and limits the growth by assumption. A lack of deposition by the precursor alone, or a window's upper end, is therefore no sign that it's stable. In the other limit, if its carbon can also become graphite with no barrier, which may be too easy, the precursor alone first goes on depositing at 125 °C in rev-vdW-DF2. Only bare C atoms and chains become graphite, so any other fragments can jam the face, and delay that by over 100 K. RuO3 leaves as fast as its vapour pressure in the model allows at 625 to 650 °C in r²SCAN+rVV10. That rate is an upper bound, and the pressure can be several powers of ten off, so any etching, onset or end of growth there is unsure. Near or below the simulated amounts of O*, DFT's layers rebuild the face or react, so their saturation is unsure, and a real face may go on reacting.", "rev-vdW-DF2": 423.0, "r²SCAN+rVV10": 423.0, "optB88-vdW": 373.0}, {"member": "Ru(PhEt)(chd)", "note": "None up to 923 K in RPBE. Perhaps lower in optB88-vdW. The model keeps such atoms on top, for another dose to remove, so a real film may be less pure, or that solid. The precursor's carbon has no sink in the model's main runs, so any that stays shuts the face, and limits the growth by assumption. A lack of deposition by the precursor alone, or a window's upper end, is therefore no sign that it's stable. Only bare C atoms and chains become graphite, so any other fragments can jam the face, and delay that by over 100 K. RuO3 leaves as fast as its vapour pressure in the model allows at 625 to 650 °C in r²SCAN+rVV10. That rate is an upper bound, and the pressure can be several powers of ten off, so any etching, onset or end of growth there is unsure. Growth counts as self-limited at 75 to 150 and 400 to 475 °C in optB88-vdW, but may not be saturated, since at up to 100 K less the deposit rises steeply with a longer dose. Near or below the simulated amounts of O*, DFT's layers rebuild the face or react, so their saturation is unsure, and a real face may go on reacting.", "rev-vdW-DF2": 398.0, "r²SCAN+rVV10": 423.0}, {"member": "Ru(acac)2(CO)2", "note": "None up to 923 K in RPBE. Perhaps lower in rev-vdW-DF2 and optB88-vdW. With shared crowding, 648 K. The model keeps such atoms on top, for another dose to remove, so a real film may be less pure, or that solid. As the precursor lands, a ligand already lets go of much of its hold on the metal, so its binding includes that, and its first barriers aren't those of the whole molecule. Whether a search finds such a form is partly chance, and can make similar precursors' binding differ by over 2 eV. The precursor's carbon has no sink in the model's main runs, so any that stays shuts the face, and limits the growth by assumption. A lack of deposition by the precursor alone, or a window's upper end, is therefore no sign that it's stable. In the other limit, if its carbon can also become graphite with no barrier, which may be too easy, the precursor alone first goes on depositing at 150 °C in rev-vdW-DF2. Only bare C atoms and chains become graphite, so any other fragments can jam the face, and delay that by over 100 K. RuO3 leaves as fast as its vapour pressure in the model allows at 625 to 650 °C in r²SCAN+rVV10. That rate is an upper bound, and the pressure can be several powers of ten off, so any etching, onset or end of growth there is unsure. Near or below the simulated amounts of O*, DFT's layers rebuild the face or react, so their saturation is unsure, and a real face may go on reacting.", "r²SCAN+rVV10": 348.0}, {"member": "Ru(acac)3", "note": "With shared crowding, 648 K. The model keeps such atoms on top, for another dose to remove, so a real film may be less pure, or that solid. As the precursor lands, a ligand already lets go of much of its hold on the metal, so its binding includes that, and its first barriers aren't those of the whole molecule. Whether a search finds such a form is partly chance, and can make similar precursors' binding differ by over 2 eV. The precursor's carbon has no sink in the model's main runs, so any that stays shuts the face, and limits the growth by assumption. A lack of deposition by the precursor alone, or a window's upper end, is therefore no sign that it's stable. In the other limit, if its carbon can also become graphite with no barrier, which may be too easy, the precursor alone first goes on depositing at 175 °C in rev-vdW-DF2. Only bare C atoms and chains become graphite, so any other fragments can jam the face, and delay that by over 100 K. RuO3 leaves as fast as its vapour pressure in the model allows at 625 to 650 °C in r²SCAN+rVV10. That rate is an upper bound, and the pressure can be several powers of ten off, so any etching, onset or end of growth there is unsure. Near or below the simulated amounts of O*, DFT's layers rebuild the face or react, so their saturation is unsure, and a real face may go on reacting.", "rev-vdW-DF2": 423.0, "r²SCAN+rVV10": 448.0, "optB88-vdW": 423.0, "RPBE": 423.0}, {"member": "Ru(chd)(CO)3", "note": "Perhaps lower in rev-vdW-DF2, optB88-vdW and RPBE. With shared crowding, none. At 75 °C rev-vdW-DF2 favours solid RuO2 after O2, by 0.86 eV an atom. The model keeps such atoms on top, for another dose to remove, so a real film may be less pure, or that solid. As the precursor lands, a ligand already lets go of much of its hold on the metal, so its binding includes that, and its first barriers aren't those of the whole molecule. Whether a search finds such a form is partly chance, and can make similar precursors' binding differ by over 2 eV. The precursor's carbon has no sink in the model's main runs, so any that stays shuts the face, and limits the growth by assumption. A lack of deposition by the precursor alone, or a window's upper end, is therefore no sign that it's stable. In the other limit, if its carbon can also become graphite with no barrier, which may be too easy, the precursor alone first goes on depositing at 75 °C in rev-vdW-DF2. Only bare C atoms and chains become graphite, so any other fragments can jam the face, and delay that by over 100 K. RuO3 leaves as fast as its vapour pressure in the model allows at 625 to 650 °C in r²SCAN+rVV10. That rate is an upper bound, and the pressure can be several powers of ten off, so any etching, onset or end of growth there is unsure. Near or below the simulated amounts of O*, DFT's layers rebuild the face or react, so their saturation is unsure, and a real face may go on reacting.", "r²SCAN+rVV10": 348.0}, {"member": "Ru(cymene)(chd)", "note": "None up to 923 K in RPBE. With shared crowding, 673 K. The model keeps such atoms on top, for another dose to remove, so a real film may be less pure, or that solid. The precursor's carbon has no sink in the model's main runs, so any that stays shuts the face, and limits the growth by assumption. A lack of deposition by the precursor alone, or a window's upper end, is therefore no sign that it's stable. Only bare C atoms and chains become graphite, so any other fragments can jam the face, and delay that by over 100 K. RuO3 leaves as fast as its vapour pressure in the model allows at 625 to 650 °C in r²SCAN+rVV10. That rate is an upper bound, and the pressure can be several powers of ten off, so any etching, onset or end of growth there is unsure. Such swings need the model's uniform layer, and may not be real. Near or below the simulated amounts of O*, DFT's layers rebuild the face or react, so their saturation is unsure, and a real face may go on reacting.", "rev-vdW-DF2": 348.0, "r²SCAN+rVV10": 373.0, "optB88-vdW": 373.0}, {"member": "Ru(dmbd)(CO)3", "note": "Perhaps lower in rev-vdW-DF2. With shared crowding, 648 K. The model keeps such atoms on top, for another dose to remove, so a real film may be less pure, or that solid. As the precursor lands, a ligand already lets go of much of its hold on the metal, so its binding includes that, and its first barriers aren't those of the whole molecule. Whether a search finds such a form is partly chance, and can make similar precursors' binding differ by over 2 eV. The precursor's carbon has no sink in the model's main runs, so any that stays shuts the face, and limits the growth by assumption. A lack of deposition by the precursor alone, or a window's upper end, is therefore no sign that it's stable. Only bare C atoms and chains become graphite, so any other fragments can jam the face, and delay that by over 100 K. RuO3 leaves as fast as its vapour pressure in the model allows at 625 to 650 °C in r²SCAN+rVV10. That rate is an upper bound, and the pressure can be several powers of ten off, so any etching, onset or end of growth there is unsure. Such swings need the model's uniform layer, and may not be real. Near or below the simulated amounts of O*, DFT's layers rebuild the face or react, so their saturation is unsure, and a real face may go on reacting.", "r²SCAN+rVV10": 348.0, "optB88-vdW": 348.0, "RPBE": 348.0}, {"member": "Ru(dmpd)2", "note": "None up to 923 K in RPBE. With shared crowding, 523 K. The model keeps such atoms on top, for another dose to remove, so a real film may be less pure, or that solid. The precursor's carbon has no sink in the model's main runs, so any that stays shuts the face, and limits the growth by assumption. A lack of deposition by the precursor alone, or a window's upper end, is therefore no sign that it's stable. In the other limit, if its carbon can also become graphite with no barrier, which may be too easy, the precursor alone first goes on depositing at 125 °C in rev-vdW-DF2. Only bare C atoms and chains become graphite, so any other fragments can jam the face, and delay that by over 100 K. RuO3 leaves as fast as its vapour pressure in the model allows at 625 to 650 °C in r²SCAN+rVV10. That rate is an upper bound, and the pressure can be several powers of ten off, so any etching, onset or end of growth there is unsure. At 75 °C in rev-vdW-DF2; 100 °C in r²SCAN+rVV10; 100 °C in optB88-vdW the cycles don't settle, but swing, and their mean is given. Such swings need the model's uniform layer, and may not be real. Near or below the simulated amounts of O*, DFT's layers rebuild the face or react, so their saturation is unsure, and a real face may go on reacting.", "rev-vdW-DF2": 348.0, "r²SCAN+rVV10": 373.0, "optB88-vdW": 348.0}, {"member": "Ru(tmm)(CO)3", "note": "Perhaps lower in rev-vdW-DF2 and r²SCAN+rVV10. With shared crowding, 648 K. The model keeps such atoms on top, for another dose to remove, so a real film may be less pure, or that solid. The precursor's carbon has no sink in the model's main runs, so any that stays shuts the face, and limits the growth by assumption. A lack of deposition by the precursor alone, or a window's upper end, is therefore no sign that it's stable. Only bare C atoms and chains become graphite, so any other fragments can jam the face, and delay that by over 100 K. RuO3 leaves as fast as its vapour pressure in the model allows at 625 to 650 °C in r²SCAN+rVV10. That rate is an upper bound, and the pressure can be several powers of ten off, so any etching, onset or end of growth there is unsure. Near or below the simulated amounts of O*, DFT's layers rebuild the face or react, so their saturation is unsure, and a real face may go on reacting.", "optB88-vdW": 348.0, "RPBE": 373.0}, {"member": "RuCp2", "note": "None up to 923 K in RPBE. With shared crowding, 748 K. The model keeps such atoms on top, for another dose to remove, so a real film may be less pure, or that solid. The precursor's carbon has no sink in the model's main runs, so any that stays shuts the face, and limits the growth by assumption. A lack of deposition by the precursor alone, or a window's upper end, is therefore no sign that it's stable. Only bare C atoms and chains become graphite, so any other fragments can jam the face, and delay that by over 100 K. RuO3 leaves as fast as its vapour pressure in the model allows at 625 to 650 °C in r²SCAN+rVV10. That rate is an upper bound, and the pressure can be several powers of ten off, so any etching, onset or end of growth there is unsure.", "rev-vdW-DF2": 448.0, "r²SCAN+rVV10": 473.0, "optB88-vdW": 448.0}]}, {"quantity": "the lowest temperature at which the precursor by itself goes on depositing its metal, or a carbide, nitride, oxide or phosphide of it, in K", "methods_and_checks": ["Our own mean-field simulations of thermal ALD on one face of the film, every 25 °C from 50 to 650 °C, with rate constants from plane-wave DFT: rev-vdW-DF2's structures and vibrations, and each functional's single points. Doses are 10 Pa of the precursor for 2 s and 100 Pa of each co-reactant for 10 s. optB88-vdW is close kin to rev-vdW-DF2, and RPBE has no dispersion, which can give a molecule a false barrier to landing. The model has only the film's own surface and buries free carbon only where a quantity says so, so it can miss the decomposition that ends a real window. It assumes that by-products never return, so that an uphill cycle can run, that a dose of Si or B limits itself, and that just one layer of a compound film can react in a cycle, and mixes freely. It also assumes that H and a co-reactant's own species don't crowd the precursor's, though in DFT's layers they do. Many windows rest on that, so a note gives rev-vdW-DF2's value with shared crowding where it differs. Each cycle has its own list of steps, whose choice can change a carbon-bearing precursor's growth hundreds of times, and decide whether there is any. A full layer can jam, since a step's products need their whole size in it, which can give a false lack of growth. Growth counts as the film's where it's near its composition, the precursor doesn't go on depositing with its residues, and no one foreign solid stays favoured, with over one atom a nm² of its foreign elements on the face, through all the doses (in unlimited growth, the precursor's) of the last cycle, or of most of the last ones where they swing. One usually is after some dose, so a real film may be impure. Growth doesn't count as self-limited where a longer dose of the precursor, or of a co-reactant with Al or Zn, was found to raise the deposit steeply, to several layers. All four functionals put every checked deposition from a halide, a carbonyl or RuO4 too far uphill, by about half of its enthalpy's mean size, so a lack of growth, or etching, may be false even where they agree. This model missed our pass mark against published processes (70% of each outcome right, and temperatures within 50 K, better than guessing their median and 75% in order). So did an earlier version, whose cases guided its changes. It ran at its own doses, on flat faces, and is fitted to no case, but wasn't built blind to any. Growth counted, self-limited or not, at any temperature that the paper tried, unless one foreign solid stayed favoured. The figures are rev-vdW-DF2's. Its new cases are too few for a pass. Of 6 processes that grew the metal, it grew it in 3, but all of those are just old cases with one more dose. In 6 that grew an oxide or a nitride, it grew no metal, but nothing else either. For 7 precursors, its temperatures of decomposition were a mean 219 K from the published ones (42% of the absolute temperature; +162 K with its sign), or 120 K (23%; +40 K) if their carbon can become graphite, against 85 K for guessing their median. Many of the published ones are only upper bounds, and one is disputed. On the old cases, which are no test of the changes, it grew the metal in 19 of the 24 that did (RPBE in 4, and rev-vdW-DF2 in 2 if every adsorbate crowds every other), and wrongly in 3 of the 11 that didn't. It was off by 78 K (16%; +58 K) in 18 lowest reported temperatures of growth, against 47 K for guessing, and by 267 K (50%; +255 K) in 8 of decomposition, or 126 K (24%; +37 K) with graphite, against 86 K. Temperatures outside 50 to 650 °C count as those ends, and without graphite 9 of the 15 precursors didn't decompose below 650 °C. Most of the processes that grew the metal burn the ligands of Ru, Rh or Ir, and none confirms the model's growth from a chloride, or of a silicide or an aluminide. The model also missed our pass mark on published processes for Co, Cu, Ni, Pt, W and four nitrides, with no silicide or aluminide among them. They were listed beforehand, but the model was then changed after runs on closely related cycles, and a few weren't calculated. In rev-vdW-DF2 it grew the metal in 13 of 15 that did (7 if every adsorbate crowds every other, and 4 in RPBE), though two of those were only a Cu precursor's own decomposition. The count stayed at 13 until more of nitrogen's steps were added, which made it 14, but that came after these results had been seen, so the gain is no test. It grew the metal in just 2 of 12 more that had been set aside as poorer tests. It grew a conducting nitride in 2 of 10 that did, and only from 450 °C. Of 28 that gave an oxide, another nitride or nothing, it wrongly grew the conductor in 11 (4 with that crowding), and nothing in 14. With O₂ or O₃ as the only co-reactant, all 12 processes of Co, Cu, Ni and W really gave oxides, but it gave the metal in 7. It was off by a mean 122 K (23% of the absolute temperature; +89 K with its sign) in 11 lowest reported temperatures of growth, most of all on the nitrides, against 79 K for guessing their median. In 11 temperatures of decomposition, many only bounds and none on Cu or Ni, it was off by 264 K (51%; +264 K), or 135 K (26%; +84 K) with graphite, against 66 K. Those figures count as 650 °C the 2 that didn't grow below that, and the 7 that didn't decompose (1 with graphite)."], "members": [{"member": "Ru(C2H5)Cp(CO)2", "note": "No temperature can be given in rev-vdW-DF2, r²SCAN+rVV10, optB88-vdW and RPBE. The precursor's carbon has no sink in the model's main runs, so any that stays shuts the face, and limits the growth by assumption. A lack of deposition by the precursor alone, or a window's upper end, is therefore no sign that it's stable. Only bare C atoms and chains become graphite, so any other fragments can jam the face, and delay that by over 100 K. Near or below the simulated amounts of O*, DFT's layers rebuild the face or react, so their saturation is unsure, and a real face may go on reacting."}, {"member": "Ru(C6H6)(chd)", "note": "No temperature can be given in rev-vdW-DF2, optB88-vdW and RPBE. The precursor's carbon has no sink in the model's main runs, so any that stays shuts the face, and limits the growth by assumption. A lack of deposition by the precursor alone, or a window's upper end, is therefore no sign that it's stable. Only bare C atoms and chains become graphite, so any other fragments can jam the face, and delay that by over 100 K.", "r²SCAN+rVV10": 348.0}, {"member": "Ru(CH2CHCHCH2)(PhEt)", "note": "No temperature can be given in rev-vdW-DF2, r²SCAN+rVV10, optB88-vdW and RPBE. As the precursor lands, a ligand already lets go of much of its hold on the metal, so its binding includes that, and its first barriers aren't those of the whole molecule. Whether a search finds such a form is partly chance, and can make similar precursors' binding differ by over 2 eV. The precursor's carbon has no sink in the model's main runs, so any that stays shuts the face, and limits the growth by assumption. A lack of deposition by the precursor alone, or a window's upper end, is therefore no sign that it's stable. In the other limit, if its carbon can also become graphite with no barrier, which may be too easy, the precursor alone first goes on depositing at 400 °C in rev-vdW-DF2. Only bare C atoms and chains become graphite, so any other fragments can jam the face, and delay that by over 100 K."}, {"member": "Ru(EtCp)(dmpd)", "note": "No temperature can be given in rev-vdW-DF2, r²SCAN+rVV10, optB88-vdW and RPBE. The precursor's carbon has no sink in the model's main runs, so any that stays shuts the face, and limits the growth by assumption. A lack of deposition by the precursor alone, or a window's upper end, is therefore no sign that it's stable. Only bare C atoms and chains become graphite, so any other fragments can jam the face, and delay that by over 100 K."}, {"member": "Ru(EtCp)2", "note": "No temperature can be given in rev-vdW-DF2, r²SCAN+rVV10, optB88-vdW and RPBE. The precursor's carbon has no sink in the model's main runs, so any that stays shuts the face, and limits the growth by assumption. A lack of deposition by the precursor alone, or a window's upper end, is therefore no sign that it's stable. Only bare C atoms and chains become graphite, so any other fragments can jam the face, and delay that by over 100 K."}, {"member": "Ru(Me-amd)2(CO)2", "note": "No temperature can be given in rev-vdW-DF2, r²SCAN+rVV10, optB88-vdW and RPBE. As the precursor lands, a ligand already lets go of much of its hold on the metal, so its binding includes that, and its first barriers aren't those of the whole molecule. Whether a search finds such a form is partly chance, and can make similar precursors' binding differ by over 2 eV. The precursor's carbon has no sink in the model's main runs, so any that stays shuts the face, and limits the growth by assumption. A lack of deposition by the precursor alone, or a window's upper end, is therefore no sign that it's stable. In the other limit, if its carbon can also become graphite with no barrier, which may be too easy, the precursor alone first goes on depositing at 125 °C in rev-vdW-DF2. Only bare C atoms and chains become graphite, so any other fragments can jam the face, and delay that by over 100 K. Near or below the simulated amounts of O*, DFT's layers rebuild the face or react, so their saturation is unsure, and a real face may go on reacting."}, {"member": "Ru(PhEt)(chd)", "note": "No temperature can be given in rev-vdW-DF2, r²SCAN+rVV10, optB88-vdW and RPBE. The precursor's carbon has no sink in the model's main runs, so any that stays shuts the face, and limits the growth by assumption. A lack of deposition by the precursor alone, or a window's upper end, is therefore no sign that it's stable. Only bare C atoms and chains become graphite, so any other fragments can jam the face, and delay that by over 100 K."}, {"member": "Ru(acac)2(CO)2", "note": "No temperature can be given in rev-vdW-DF2, r²SCAN+rVV10, optB88-vdW and RPBE. As the precursor lands, a ligand already lets go of much of its hold on the metal, so its binding includes that, and its first barriers aren't those of the whole molecule. Whether a search finds such a form is partly chance, and can make similar precursors' binding differ by over 2 eV. The precursor's carbon has no sink in the model's main runs, so any that stays shuts the face, and limits the growth by assumption. A lack of deposition by the precursor alone, or a window's upper end, is therefore no sign that it's stable. In the other limit, if its carbon can also become graphite with no barrier, which may be too easy, the precursor alone first goes on depositing at 150 °C in rev-vdW-DF2. Only bare C atoms and chains become graphite, so any other fragments can jam the face, and delay that by over 100 K. Near or below the simulated amounts of O*, DFT's layers rebuild the face or react, so their saturation is unsure, and a real face may go on reacting."}, {"member": "Ru(acac)3", "note": "No temperature can be given in rev-vdW-DF2, r²SCAN+rVV10, optB88-vdW and RPBE. As the precursor lands, a ligand already lets go of much of its hold on the metal, so its binding includes that, and its first barriers aren't those of the whole molecule. Whether a search finds such a form is partly chance, and can make similar precursors' binding differ by over 2 eV. The precursor's carbon has no sink in the model's main runs, so any that stays shuts the face, and limits the growth by assumption. A lack of deposition by the precursor alone, or a window's upper end, is therefore no sign that it's stable. In the other limit, if its carbon can also become graphite with no barrier, which may be too easy, the precursor alone first goes on depositing at 175 °C in rev-vdW-DF2. Only bare C atoms and chains become graphite, so any other fragments can jam the face, and delay that by over 100 K. Near or below the simulated amounts of O*, DFT's layers rebuild the face or react, so their saturation is unsure, and a real face may go on reacting."}, {"member": "Ru(chd)(CO)3", "note": "Perhaps lower in RPBE. As the precursor lands, a ligand already lets go of much of its hold on the metal, so its binding includes that, and its first barriers aren't those of the whole molecule. Whether a search finds such a form is partly chance, and can make similar precursors' binding differ by over 2 eV. The precursor's carbon has no sink in the model's main runs, so any that stays shuts the face, and limits the growth by assumption. A lack of deposition by the precursor alone, or a window's upper end, is therefore no sign that it's stable. In the other limit, if its carbon can also become graphite with no barrier, which may be too easy, the precursor alone first goes on depositing at 75 °C in rev-vdW-DF2. Only bare C atoms and chains become graphite, so any other fragments can jam the face, and delay that by over 100 K. Near or below the simulated amounts of O*, DFT's layers rebuild the face or react, so their saturation is unsure, and a real face may go on reacting.", "rev-vdW-DF2": 348.0, "r²SCAN+rVV10": 373.0, "optB88-vdW": 348.0}, {"member": "Ru(cymene)(chd)", "note": "No temperature can be given in rev-vdW-DF2, r²SCAN+rVV10, optB88-vdW and RPBE. The precursor's carbon has no sink in the model's main runs, so any that stays shuts the face, and limits the growth by assumption. A lack of deposition by the precursor alone, or a window's upper end, is therefore no sign that it's stable. Only bare C atoms and chains become graphite, so any other fragments can jam the face, and delay that by over 100 K."}, {"member": "Ru(dmbd)(CO)3", "note": "No temperature can be given in rev-vdW-DF2, r²SCAN+rVV10, optB88-vdW and RPBE. As the precursor lands, a ligand already lets go of much of its hold on the metal, so its binding includes that, and its first barriers aren't those of the whole molecule. Whether a search finds such a form is partly chance, and can make similar precursors' binding differ by over 2 eV. The precursor's carbon has no sink in the model's main runs, so any that stays shuts the face, and limits the growth by assumption. A lack of deposition by the precursor alone, or a window's upper end, is therefore no sign that it's stable. Only bare C atoms and chains become graphite, so any other fragments can jam the face, and delay that by over 100 K. Near or below the simulated amounts of O*, DFT's layers rebuild the face or react, so their saturation is unsure, and a real face may go on reacting."}, {"member": "Ru(dmpd)2", "note": "No temperature can be given in rev-vdW-DF2, r²SCAN+rVV10, optB88-vdW and RPBE. The precursor's carbon has no sink in the model's main runs, so any that stays shuts the face, and limits the growth by assumption. A lack of deposition by the precursor alone, or a window's upper end, is therefore no sign that it's stable. In the other limit, if its carbon can also become graphite with no barrier, which may be too easy, the precursor alone first goes on depositing at 125 °C in rev-vdW-DF2. Only bare C atoms and chains become graphite, so any other fragments can jam the face, and delay that by over 100 K."}, {"member": "Ru(tmm)(CO)3", "note": "No temperature can be given in rev-vdW-DF2, r²SCAN+rVV10, optB88-vdW and RPBE. The precursor's carbon has no sink in the model's main runs, so any that stays shuts the face, and limits the growth by assumption. A lack of deposition by the precursor alone, or a window's upper end, is therefore no sign that it's stable. Only bare C atoms and chains become graphite, so any other fragments can jam the face, and delay that by over 100 K. Near or below the simulated amounts of O*, DFT's layers rebuild the face or react, so their saturation is unsure, and a real face may go on reacting."}, {"member": "RuCp2", "note": "No temperature can be given in rev-vdW-DF2, r²SCAN+rVV10, optB88-vdW and RPBE. The precursor's carbon has no sink in the model's main runs, so any that stays shuts the face, and limits the growth by assumption. A lack of deposition by the precursor alone, or a window's upper end, is therefore no sign that it's stable. Only bare C atoms and chains become graphite, so any other fragments can jam the face, and delay that by over 100 K."}]}, {"quantity": "the lowest temperature at which one dose of the precursor by itself leaves a C atom a nm² in broken ligands, in K", "methods_and_checks": ["Our own mean-field simulations of thermal ALD on one face of the film, every 25 °C from 50 to 650 °C, with rate constants from plane-wave DFT: rev-vdW-DF2's structures and vibrations, and each functional's single points. Doses are 10 Pa of the precursor for 2 s and 100 Pa of each co-reactant for 10 s. optB88-vdW is close kin to rev-vdW-DF2, and RPBE has no dispersion, which can give a molecule a false barrier to landing. The model has only the film's own surface and buries free carbon only where a quantity says so, so it can miss the decomposition that ends a real window. It assumes that by-products never return, so that an uphill cycle can run, that a dose of Si or B limits itself, and that just one layer of a compound film can react in a cycle, and mixes freely. It also assumes that H and a co-reactant's own species don't crowd the precursor's, though in DFT's layers they do. Many windows rest on that, so a note gives rev-vdW-DF2's value with shared crowding where it differs. Each cycle has its own list of steps, whose choice can change a carbon-bearing precursor's growth hundreds of times, and decide whether there is any. A full layer can jam, since a step's products need their whole size in it, which can give a false lack of growth. Growth counts as the film's where it's near its composition, the precursor doesn't go on depositing with its residues, and no one foreign solid stays favoured, with over one atom a nm² of its foreign elements on the face, through all the doses (in unlimited growth, the precursor's) of the last cycle, or of most of the last ones where they swing. One usually is after some dose, so a real film may be impure. Growth doesn't count as self-limited where a longer dose of the precursor, or of a co-reactant with Al or Zn, was found to raise the deposit steeply, to several layers. All four functionals put every checked deposition from a halide, a carbonyl or RuO4 too far uphill, by about half of its enthalpy's mean size, so a lack of growth, or etching, may be false even where they agree. This model missed our pass mark against published processes (70% of each outcome right, and temperatures within 50 K, better than guessing their median and 75% in order). So did an earlier version, whose cases guided its changes. It ran at its own doses, on flat faces, and is fitted to no case, but wasn't built blind to any. Growth counted, self-limited or not, at any temperature that the paper tried, unless one foreign solid stayed favoured. The figures are rev-vdW-DF2's. Its new cases are too few for a pass. Of 6 processes that grew the metal, it grew it in 3, but all of those are just old cases with one more dose. In 6 that grew an oxide or a nitride, it grew no metal, but nothing else either. For 7 precursors, its temperatures of decomposition were a mean 219 K from the published ones (42% of the absolute temperature; +162 K with its sign), or 120 K (23%; +40 K) if their carbon can become graphite, against 85 K for guessing their median. Many of the published ones are only upper bounds, and one is disputed. On the old cases, which are no test of the changes, it grew the metal in 19 of the 24 that did (RPBE in 4, and rev-vdW-DF2 in 2 if every adsorbate crowds every other), and wrongly in 3 of the 11 that didn't. It was off by 78 K (16%; +58 K) in 18 lowest reported temperatures of growth, against 47 K for guessing, and by 267 K (50%; +255 K) in 8 of decomposition, or 126 K (24%; +37 K) with graphite, against 86 K. Temperatures outside 50 to 650 °C count as those ends, and without graphite 9 of the 15 precursors didn't decompose below 650 °C. Most of the processes that grew the metal burn the ligands of Ru, Rh or Ir, and none confirms the model's growth from a chloride, or of a silicide or an aluminide. The model also missed our pass mark on published processes for Co, Cu, Ni, Pt, W and four nitrides, with no silicide or aluminide among them. They were listed beforehand, but the model was then changed after runs on closely related cycles, and a few weren't calculated. In rev-vdW-DF2 it grew the metal in 13 of 15 that did (7 if every adsorbate crowds every other, and 4 in RPBE), though two of those were only a Cu precursor's own decomposition. The count stayed at 13 until more of nitrogen's steps were added, which made it 14, but that came after these results had been seen, so the gain is no test. It grew the metal in just 2 of 12 more that had been set aside as poorer tests. It grew a conducting nitride in 2 of 10 that did, and only from 450 °C. Of 28 that gave an oxide, another nitride or nothing, it wrongly grew the conductor in 11 (4 with that crowding), and nothing in 14. With O₂ or O₃ as the only co-reactant, all 12 processes of Co, Cu, Ni and W really gave oxides, but it gave the metal in 7. It was off by a mean 122 K (23% of the absolute temperature; +89 K with its sign) in 11 lowest reported temperatures of growth, most of all on the nitrides, against 79 K for guessing their median. In 11 temperatures of decomposition, many only bounds and none on Cu or Ni, it was off by 264 K (51%; +264 K), or 135 K (26%; +84 K) with graphite, against 66 K. Those figures count as 650 °C the 2 that didn't grow below that, and the 7 that didn't decompose (1 with graphite)."], "members": [{"member": "Ru(C2H5)Cp(CO)2", "note": "Perhaps lower in rev-vdW-DF2, r²SCAN+rVV10, optB88-vdW and RPBE. The precursor's carbon has no sink in the model's main runs, so any that stays shuts the face, and limits the growth by assumption. A lack of deposition by the precursor alone, or a window's upper end, is therefore no sign that it's stable. Only bare C atoms and chains become graphite, so any other fragments can jam the face, and delay that by over 100 K. Near or below the simulated amounts of O*, DFT's layers rebuild the face or react, so their saturation is unsure, and a real face may go on reacting."}, {"member": "Ru(C6H6)(chd)", "note": "None up to 923 K in RPBE. Perhaps lower in rev-vdW-DF2, r²SCAN+rVV10 and optB88-vdW. The precursor's carbon has no sink in the model's main runs, so any that stays shuts the face, and limits the growth by assumption. A lack of deposition by the precursor alone, or a window's upper end, is therefore no sign that it's stable. Only bare C atoms and chains become graphite, so any other fragments can jam the face, and delay that by over 100 K."}, {"member": "Ru(CH2CHCHCH2)(PhEt)", "note": "Perhaps lower in rev-vdW-DF2, r²SCAN+rVV10, optB88-vdW and RPBE. As the precursor lands, a ligand already lets go of much of its hold on the metal, so its binding includes that, and its first barriers aren't those of the whole molecule. Whether a search finds such a form is partly chance, and can make similar precursors' binding differ by over 2 eV. The precursor's carbon has no sink in the model's main runs, so any that stays shuts the face, and limits the growth by assumption. A lack of deposition by the precursor alone, or a window's upper end, is therefore no sign that it's stable. In the other limit, if its carbon can also become graphite with no barrier, which may be too easy, the precursor alone first goes on depositing at 400 °C in rev-vdW-DF2. Only bare C atoms and chains become graphite, so any other fragments can jam the face, and delay that by over 100 K."}, {"member": "Ru(EtCp)(dmpd)", "note": "None up to 923 K in RPBE. Perhaps lower in rev-vdW-DF2, r²SCAN+rVV10 and optB88-vdW. The precursor's carbon has no sink in the model's main runs, so any that stays shuts the face, and limits the growth by assumption. A lack of deposition by the precursor alone, or a window's upper end, is therefore no sign that it's stable. Only bare C atoms and chains become graphite, so any other fragments can jam the face, and delay that by over 100 K."}, {"member": "Ru(EtCp)2", "note": "None up to 923 K in RPBE. Perhaps lower in rev-vdW-DF2, r²SCAN+rVV10 and optB88-vdW. The precursor's carbon has no sink in the model's main runs, so any that stays shuts the face, and limits the growth by assumption. A lack of deposition by the precursor alone, or a window's upper end, is therefore no sign that it's stable. Only bare C atoms and chains become graphite, so any other fragments can jam the face, and delay that by over 100 K."}, {"member": "Ru(Me-amd)2(CO)2", "note": "Perhaps lower in rev-vdW-DF2, r²SCAN+rVV10, optB88-vdW and RPBE. As the precursor lands, a ligand already lets go of much of its hold on the metal, so its binding includes that, and its first barriers aren't those of the whole molecule. Whether a search finds such a form is partly chance, and can make similar precursors' binding differ by over 2 eV. The precursor's carbon has no sink in the model's main runs, so any that stays shuts the face, and limits the growth by assumption. A lack of deposition by the precursor alone, or a window's upper end, is therefore no sign that it's stable. In the other limit, if its carbon can also become graphite with no barrier, which may be too easy, the precursor alone first goes on depositing at 125 °C in rev-vdW-DF2. Only bare C atoms and chains become graphite, so any other fragments can jam the face, and delay that by over 100 K. Near or below the simulated amounts of O*, DFT's layers rebuild the face or react, so their saturation is unsure, and a real face may go on reacting."}, {"member": "Ru(PhEt)(chd)", "note": "None up to 923 K in RPBE. Perhaps lower in rev-vdW-DF2, r²SCAN+rVV10 and optB88-vdW. The precursor's carbon has no sink in the model's main runs, so any that stays shuts the face, and limits the growth by assumption. A lack of deposition by the precursor alone, or a window's upper end, is therefore no sign that it's stable. Only bare C atoms and chains become graphite, so any other fragments can jam the face, and delay that by over 100 K."}, {"member": "Ru(acac)2(CO)2", "note": "Perhaps lower in rev-vdW-DF2, r²SCAN+rVV10, optB88-vdW and RPBE. As the precursor lands, a ligand already lets go of much of its hold on the metal, so its binding includes that, and its first barriers aren't those of the whole molecule. Whether a search finds such a form is partly chance, and can make similar precursors' binding differ by over 2 eV. The precursor's carbon has no sink in the model's main runs, so any that stays shuts the face, and limits the growth by assumption. A lack of deposition by the precursor alone, or a window's upper end, is therefore no sign that it's stable. In the other limit, if its carbon can also become graphite with no barrier, which may be too easy, the precursor alone first goes on depositing at 150 °C in rev-vdW-DF2. Only bare C atoms and chains become graphite, so any other fragments can jam the face, and delay that by over 100 K. Near or below the simulated amounts of O*, DFT's layers rebuild the face or react, so their saturation is unsure, and a real face may go on reacting."}, {"member": "Ru(acac)3", "note": "Perhaps lower in rev-vdW-DF2, r²SCAN+rVV10, optB88-vdW and RPBE. As the precursor lands, a ligand already lets go of much of its hold on the metal, so its binding includes that, and its first barriers aren't those of the whole molecule. Whether a search finds such a form is partly chance, and can make similar precursors' binding differ by over 2 eV. The precursor's carbon has no sink in the model's main runs, so any that stays shuts the face, and limits the growth by assumption. A lack of deposition by the precursor alone, or a window's upper end, is therefore no sign that it's stable. In the other limit, if its carbon can also become graphite with no barrier, which may be too easy, the precursor alone first goes on depositing at 175 °C in rev-vdW-DF2. Only bare C atoms and chains become graphite, so any other fragments can jam the face, and delay that by over 100 K. Near or below the simulated amounts of O*, DFT's layers rebuild the face or react, so their saturation is unsure, and a real face may go on reacting."}, {"member": "Ru(chd)(CO)3", "note": "As the precursor lands, a ligand already lets go of much of its hold on the metal, so its binding includes that, and its first barriers aren't those of the whole molecule. Whether a search finds such a form is partly chance, and can make similar precursors' binding differ by over 2 eV. The precursor's carbon has no sink in the model's main runs, so any that stays shuts the face, and limits the growth by assumption. A lack of deposition by the precursor alone, or a window's upper end, is therefore no sign that it's stable. In the other limit, if its carbon can also become graphite with no barrier, which may be too easy, the precursor alone first goes on depositing at 75 °C in rev-vdW-DF2. Only bare C atoms and chains become graphite, so any other fragments can jam the face, and delay that by over 100 K. Near or below the simulated amounts of O*, DFT's layers rebuild the face or react, so their saturation is unsure, and a real face may go on reacting.", "r²SCAN+rVV10": 623.0, "optB88-vdW": 623.0, "RPBE": 548.0}, {"member": "Ru(cymene)(chd)", "note": "None up to 923 K in RPBE. Perhaps lower in rev-vdW-DF2, r²SCAN+rVV10 and optB88-vdW. The precursor's carbon has no sink in the model's main runs, so any that stays shuts the face, and limits the growth by assumption. A lack of deposition by the precursor alone, or a window's upper end, is therefore no sign that it's stable. Only bare C atoms and chains become graphite, so any other fragments can jam the face, and delay that by over 100 K."}, {"member": "Ru(dmbd)(CO)3", "note": "Perhaps lower in rev-vdW-DF2, r²SCAN+rVV10, optB88-vdW and RPBE. As the precursor lands, a ligand already lets go of much of its hold on the metal, so its binding includes that, and its first barriers aren't those of the whole molecule. Whether a search finds such a form is partly chance, and can make similar precursors' binding differ by over 2 eV. The precursor's carbon has no sink in the model's main runs, so any that stays shuts the face, and limits the growth by assumption. A lack of deposition by the precursor alone, or a window's upper end, is therefore no sign that it's stable. Only bare C atoms and chains become graphite, so any other fragments can jam the face, and delay that by over 100 K. Near or below the simulated amounts of O*, DFT's layers rebuild the face or react, so their saturation is unsure, and a real face may go on reacting."}, {"member": "Ru(dmpd)2", "note": "None up to 923 K in RPBE. Perhaps lower in rev-vdW-DF2, r²SCAN+rVV10 and optB88-vdW. The precursor's carbon has no sink in the model's main runs, so any that stays shuts the face, and limits the growth by assumption. A lack of deposition by the precursor alone, or a window's upper end, is therefore no sign that it's stable. In the other limit, if its carbon can also become graphite with no barrier, which may be too easy, the precursor alone first goes on depositing at 125 °C in rev-vdW-DF2. Only bare C atoms and chains become graphite, so any other fragments can jam the face, and delay that by over 100 K."}, {"member": "Ru(tmm)(CO)3", "note": "Perhaps lower in rev-vdW-DF2, r²SCAN+rVV10, optB88-vdW and RPBE. The precursor's carbon has no sink in the model's main runs, so any that stays shuts the face, and limits the growth by assumption. A lack of deposition by the precursor alone, or a window's upper end, is therefore no sign that it's stable. Only bare C atoms and chains become graphite, so any other fragments can jam the face, and delay that by over 100 K. Near or below the simulated amounts of O*, DFT's layers rebuild the face or react, so their saturation is unsure, and a real face may go on reacting."}, {"member": "RuCp2", "note": "None up to 923 K in RPBE. Perhaps lower in rev-vdW-DF2, r²SCAN+rVV10 and optB88-vdW. The precursor's carbon has no sink in the model's main runs, so any that stays shuts the face, and limits the growth by assumption. A lack of deposition by the precursor alone, or a window's upper end, is therefore no sign that it's stable. Only bare C atoms and chains become graphite, so any other fragments can jam the face, and delay that by over 100 K."}]}, {"quantity": "the lowest temperature at which the precursor by itself goes on depositing if its carbon can also become graphite with no barrier, in K", "methods_and_checks": ["Our own mean-field simulations of thermal ALD on one face of the film, every 25 °C from 50 to 650 °C, with rate constants from plane-wave DFT: rev-vdW-DF2's structures and vibrations, and each functional's single points. Doses are 10 Pa of the precursor for 2 s and 100 Pa of each co-reactant for 10 s. optB88-vdW is close kin to rev-vdW-DF2, and RPBE has no dispersion, which can give a molecule a false barrier to landing. The model has only the film's own surface and buries free carbon only where a quantity says so, so it can miss the decomposition that ends a real window. It assumes that by-products never return, so that an uphill cycle can run, that a dose of Si or B limits itself, and that just one layer of a compound film can react in a cycle, and mixes freely. It also assumes that H and a co-reactant's own species don't crowd the precursor's, though in DFT's layers they do. Many windows rest on that, so a note gives rev-vdW-DF2's value with shared crowding where it differs. Each cycle has its own list of steps, whose choice can change a carbon-bearing precursor's growth hundreds of times, and decide whether there is any. A full layer can jam, since a step's products need their whole size in it, which can give a false lack of growth. Growth counts as the film's where it's near its composition, the precursor doesn't go on depositing with its residues, and no one foreign solid stays favoured, with over one atom a nm² of its foreign elements on the face, through all the doses (in unlimited growth, the precursor's) of the last cycle, or of most of the last ones where they swing. One usually is after some dose, so a real film may be impure. Growth doesn't count as self-limited where a longer dose of the precursor, or of a co-reactant with Al or Zn, was found to raise the deposit steeply, to several layers. All four functionals put every checked deposition from a halide, a carbonyl or RuO4 too far uphill, by about half of its enthalpy's mean size, so a lack of growth, or etching, may be false even where they agree. This model missed our pass mark against published processes (70% of each outcome right, and temperatures within 50 K, better than guessing their median and 75% in order). So did an earlier version, whose cases guided its changes. It ran at its own doses, on flat faces, and is fitted to no case, but wasn't built blind to any. Growth counted, self-limited or not, at any temperature that the paper tried, unless one foreign solid stayed favoured. The figures are rev-vdW-DF2's. Its new cases are too few for a pass. Of 6 processes that grew the metal, it grew it in 3, but all of those are just old cases with one more dose. In 6 that grew an oxide or a nitride, it grew no metal, but nothing else either. For 7 precursors, its temperatures of decomposition were a mean 219 K from the published ones (42% of the absolute temperature; +162 K with its sign), or 120 K (23%; +40 K) if their carbon can become graphite, against 85 K for guessing their median. Many of the published ones are only upper bounds, and one is disputed. On the old cases, which are no test of the changes, it grew the metal in 19 of the 24 that did (RPBE in 4, and rev-vdW-DF2 in 2 if every adsorbate crowds every other), and wrongly in 3 of the 11 that didn't. It was off by 78 K (16%; +58 K) in 18 lowest reported temperatures of growth, against 47 K for guessing, and by 267 K (50%; +255 K) in 8 of decomposition, or 126 K (24%; +37 K) with graphite, against 86 K. Temperatures outside 50 to 650 °C count as those ends, and without graphite 9 of the 15 precursors didn't decompose below 650 °C. Most of the processes that grew the metal burn the ligands of Ru, Rh or Ir, and none confirms the model's growth from a chloride, or of a silicide or an aluminide. The model also missed our pass mark on published processes for Co, Cu, Ni, Pt, W and four nitrides, with no silicide or aluminide among them. They were listed beforehand, but the model was then changed after runs on closely related cycles, and a few weren't calculated. In rev-vdW-DF2 it grew the metal in 13 of 15 that did (7 if every adsorbate crowds every other, and 4 in RPBE), though two of those were only a Cu precursor's own decomposition. The count stayed at 13 until more of nitrogen's steps were added, which made it 14, but that came after these results had been seen, so the gain is no test. It grew the metal in just 2 of 12 more that had been set aside as poorer tests. It grew a conducting nitride in 2 of 10 that did, and only from 450 °C. Of 28 that gave an oxide, another nitride or nothing, it wrongly grew the conductor in 11 (4 with that crowding), and nothing in 14. With O₂ or O₃ as the only co-reactant, all 12 processes of Co, Cu, Ni and W really gave oxides, but it gave the metal in 7. It was off by a mean 122 K (23% of the absolute temperature; +89 K with its sign) in 11 lowest reported temperatures of growth, most of all on the nitrides, against 79 K for guessing their median. In 11 temperatures of decomposition, many only bounds and none on Cu or Ni, it was off by 264 K (51%; +264 K), or 135 K (26%; +84 K) with graphite, against 66 K. Those figures count as 650 °C the 2 that didn't grow below that, and the 7 that didn't decompose (1 with graphite)."], "members": [{"member": "Ru(C2H5)Cp(CO)2", "note": "No temperature can be given in RPBE. The precursor's carbon has no sink in the model's main runs, so any that stays shuts the face, and limits the growth by assumption. A lack of deposition by the precursor alone, or a window's upper end, is therefore no sign that it's stable. Only bare C atoms and chains become graphite, so any other fragments can jam the face, and delay that by over 100 K. Near or below the simulated amounts of O*, DFT's layers rebuild the face or react, so their saturation is unsure, and a real face may go on reacting.", "r²SCAN+rVV10": 623.0}, {"member": "Ru(C6H6)(chd)", "note": "No temperature can be given in RPBE. The precursor's carbon has no sink in the model's main runs, so any that stays shuts the face, and limits the growth by assumption. A lack of deposition by the precursor alone, or a window's upper end, is therefore no sign that it's stable. Only bare C atoms and chains become graphite, so any other fragments can jam the face, and delay that by over 100 K.", "r²SCAN+rVV10": 348.0}, {"member": "Ru(CH2CHCHCH2)(PhEt)", "note": "With shared crowding, 623 K. As the precursor lands, a ligand already lets go of much of its hold on the metal, so its binding includes that, and its first barriers aren't those of the whole molecule. Whether a search finds such a form is partly chance, and can make similar precursors' binding differ by over 2 eV. The precursor's carbon has no sink in the model's main runs, so any that stays shuts the face, and limits the growth by assumption. A lack of deposition by the precursor alone, or a window's upper end, is therefore no sign that it's stable. In the other limit, if its carbon can also become graphite with no barrier, which may be too easy, the precursor alone first goes on depositing at 400 °C in rev-vdW-DF2. Only bare C atoms and chains become graphite, so any other fragments can jam the face, and delay that by over 100 K.", "rev-vdW-DF2": 673.0, "RPBE": 498.0}, {"member": "Ru(EtCp)(dmpd)", "note": "No temperature can be given in RPBE. The precursor's carbon has no sink in the model's main runs, so any that stays shuts the face, and limits the growth by assumption. A lack of deposition by the precursor alone, or a window's upper end, is therefore no sign that it's stable. Only bare C atoms and chains become graphite, so any other fragments can jam the face, and delay that by over 100 K.", "r²SCAN+rVV10": 623.0}, {"member": "Ru(EtCp)2", "note": "No temperature can be given in RPBE. The precursor's carbon has no sink in the model's main runs, so any that stays shuts the face, and limits the growth by assumption. A lack of deposition by the precursor alone, or a window's upper end, is therefore no sign that it's stable. Only bare C atoms and chains become graphite, so any other fragments can jam the face, and delay that by over 100 K.", "r²SCAN+rVV10": 623.0}, {"member": "Ru(Me-amd)2(CO)2", "note": "No temperature can be given in RPBE. With shared crowding, 423 K. As the precursor lands, a ligand already lets go of much of its hold on the metal, so its binding includes that, and its first barriers aren't those of the whole molecule. Whether a search finds such a form is partly chance, and can make similar precursors' binding differ by over 2 eV. The precursor's carbon has no sink in the model's main runs, so any that stays shuts the face, and limits the growth by assumption. A lack of deposition by the precursor alone, or a window's upper end, is therefore no sign that it's stable. In the other limit, if its carbon can also become graphite with no barrier, which may be too easy, the precursor alone first goes on depositing at 125 °C in rev-vdW-DF2. Only bare C atoms and chains become graphite, so any other fragments can jam the face, and delay that by over 100 K. Near or below the simulated amounts of O*, DFT's layers rebuild the face or react, so their saturation is unsure, and a real face may go on reacting.", "rev-vdW-DF2": 398.0, "r²SCAN+rVV10": 448.0, "optB88-vdW": 398.0}, {"member": "Ru(PhEt)(chd)", "note": "No temperature can be given in RPBE. The precursor's carbon has no sink in the model's main runs, so any that stays shuts the face, and limits the growth by assumption. A lack of deposition by the precursor alone, or a window's upper end, is therefore no sign that it's stable. Only bare C atoms and chains become graphite, so any other fragments can jam the face, and delay that by over 100 K.", "rev-vdW-DF2": 623.0, "r²SCAN+rVV10": 673.0}, {"member": "Ru(acac)2(CO)2", "note": "No temperature can be given in RPBE. With shared crowding, 398 K. As the precursor lands, a ligand already lets go of much of its hold on the metal, so its binding includes that, and its first barriers aren't those of the whole molecule. Whether a search finds such a form is partly chance, and can make similar precursors' binding differ by over 2 eV. The precursor's carbon has no sink in the model's main runs, so any that stays shuts the face, and limits the growth by assumption. A lack of deposition by the precursor alone, or a window's upper end, is therefore no sign that it's stable. In the other limit, if its carbon can also become graphite with no barrier, which may be too easy, the precursor alone first goes on depositing at 150 °C in rev-vdW-DF2. Only bare C atoms and chains become graphite, so any other fragments can jam the face, and delay that by over 100 K. Near or below the simulated amounts of O*, DFT's layers rebuild the face or react, so their saturation is unsure, and a real face may go on reacting.", "rev-vdW-DF2": 423.0, "r²SCAN+rVV10": 448.0, "optB88-vdW": 423.0}, {"member": "Ru(acac)3", "note": "No temperature can be given in RPBE. As the precursor lands, a ligand already lets go of much of its hold on the metal, so its binding includes that, and its first barriers aren't those of the whole molecule. Whether a search finds such a form is partly chance, and can make similar precursors' binding differ by over 2 eV. The precursor's carbon has no sink in the model's main runs, so any that stays shuts the face, and limits the growth by assumption. A lack of deposition by the precursor alone, or a window's upper end, is therefore no sign that it's stable. In the other limit, if its carbon can also become graphite with no barrier, which may be too easy, the precursor alone first goes on depositing at 175 °C in rev-vdW-DF2. Only bare C atoms and chains become graphite, so any other fragments can jam the face, and delay that by over 100 K. Near or below the simulated amounts of O*, DFT's layers rebuild the face or react, so their saturation is unsure, and a real face may go on reacting.", "rev-vdW-DF2": 448.0, "r²SCAN+rVV10": 473.0, "optB88-vdW": 448.0}, {"member": "Ru(chd)(CO)3", "note": "Perhaps lower in RPBE. As the precursor lands, a ligand already lets go of much of its hold on the metal, so its binding includes that, and its first barriers aren't those of the whole molecule. Whether a search finds such a form is partly chance, and can make similar precursors' binding differ by over 2 eV. The precursor's carbon has no sink in the model's main runs, so any that stays shuts the face, and limits the growth by assumption. A lack of deposition by the precursor alone, or a window's upper end, is therefore no sign that it's stable. In the other limit, if its carbon can also become graphite with no barrier, which may be too easy, the precursor alone first goes on depositing at 75 °C in rev-vdW-DF2. Only bare C atoms and chains become graphite, so any other fragments can jam the face, and delay that by over 100 K. Near or below the simulated amounts of O*, DFT's layers rebuild the face or react, so their saturation is unsure, and a real face may go on reacting.", "rev-vdW-DF2": 348.0, "r²SCAN+rVV10": 373.0, "optB88-vdW": 348.0}, {"member": "Ru(cymene)(chd)", "note": "No temperature can be given in RPBE. The precursor's carbon has no sink in the model's main runs, so any that stays shuts the face, and limits the growth by assumption. A lack of deposition by the precursor alone, or a window's upper end, is therefore no sign that it's stable. Only bare C atoms and chains become graphite, so any other fragments can jam the face, and delay that by over 100 K.", "r²SCAN+rVV10": 623.0}, {"member": "Ru(dmbd)(CO)3", "note": "As the precursor lands, a ligand already lets go of much of its hold on the metal, so its binding includes that, and its first barriers aren't those of the whole molecule. Whether a search finds such a form is partly chance, and can make similar precursors' binding differ by over 2 eV. The precursor's carbon has no sink in the model's main runs, so any that stays shuts the face, and limits the growth by assumption. A lack of deposition by the precursor alone, or a window's upper end, is therefore no sign that it's stable. Only bare C atoms and chains become graphite, so any other fragments can jam the face, and delay that by over 100 K. Near or below the simulated amounts of O*, DFT's layers rebuild the face or react, so their saturation is unsure, and a real face may go on reacting.", "rev-vdW-DF2": 548.0, "r²SCAN+rVV10": 548.0, "RPBE": 473.0}, {"member": "Ru(dmpd)2", "note": "No temperature can be given in RPBE. With shared crowding, 448 K. The precursor's carbon has no sink in the model's main runs, so any that stays shuts the face, and limits the growth by assumption. A lack of deposition by the precursor alone, or a window's upper end, is therefore no sign that it's stable. In the other limit, if its carbon can also become graphite with no barrier, which may be too easy, the precursor alone first goes on depositing at 125 °C in rev-vdW-DF2. Only bare C atoms and chains become graphite, so any other fragments can jam the face, and delay that by over 100 K.", "rev-vdW-DF2": 398.0, "r²SCAN+rVV10": 423.0, "optB88-vdW": 423.0}, {"member": "Ru(tmm)(CO)3", "note": "With shared crowding, 523 K. The precursor's carbon has no sink in the model's main runs, so any that stays shuts the face, and limits the growth by assumption. A lack of deposition by the precursor alone, or a window's upper end, is therefore no sign that it's stable. Only bare C atoms and chains become graphite, so any other fragments can jam the face, and delay that by over 100 K. Near or below the simulated amounts of O*, DFT's layers rebuild the face or react, so their saturation is unsure, and a real face may go on reacting.", "rev-vdW-DF2": 548.0, "r²SCAN+rVV10": 548.0, "RPBE": 473.0}, {"member": "RuCp2", "note": "No temperature can be given in RPBE. The precursor's carbon has no sink in the model's main runs, so any that stays shuts the face, and limits the growth by assumption. A lack of deposition by the precursor alone, or a window's upper end, is therefore no sign that it's stable. Only bare C atoms and chains become graphite, so any other fragments can jam the face, and delay that by over 100 K.", "r²SCAN+rVV10": 623.0}]}, {"quantity": "the width of the film's window of self-limited growth up to 400 °C, in K (25 for each temperature in it)", "methods_and_checks": ["Our own mean-field simulations of thermal ALD on one face of the film, every 25 °C from 50 to 650 °C, with rate constants from plane-wave DFT: rev-vdW-DF2's structures and vibrations, and each functional's single points. Doses are 10 Pa of the precursor for 2 s and 100 Pa of each co-reactant for 10 s. optB88-vdW is close kin to rev-vdW-DF2, and RPBE has no dispersion, which can give a molecule a false barrier to landing. The model has only the film's own surface and buries free carbon only where a quantity says so, so it can miss the decomposition that ends a real window. It assumes that by-products never return, so that an uphill cycle can run, that a dose of Si or B limits itself, and that just one layer of a compound film can react in a cycle, and mixes freely. It also assumes that H and a co-reactant's own species don't crowd the precursor's, though in DFT's layers they do. Many windows rest on that, so a note gives rev-vdW-DF2's value with shared crowding where it differs. Each cycle has its own list of steps, whose choice can change a carbon-bearing precursor's growth hundreds of times, and decide whether there is any. A full layer can jam, since a step's products need their whole size in it, which can give a false lack of growth. Growth counts as the film's where it's near its composition, the precursor doesn't go on depositing with its residues, and no one foreign solid stays favoured, with over one atom a nm² of its foreign elements on the face, through all the doses (in unlimited growth, the precursor's) of the last cycle, or of most of the last ones where they swing. One usually is after some dose, so a real film may be impure. Growth doesn't count as self-limited where a longer dose of the precursor, or of a co-reactant with Al or Zn, was found to raise the deposit steeply, to several layers. All four functionals put every checked deposition from a halide, a carbonyl or RuO4 too far uphill, by about half of its enthalpy's mean size, so a lack of growth, or etching, may be false even where they agree. This model missed our pass mark against published processes (70% of each outcome right, and temperatures within 50 K, better than guessing their median and 75% in order). So did an earlier version, whose cases guided its changes. It ran at its own doses, on flat faces, and is fitted to no case, but wasn't built blind to any. Growth counted, self-limited or not, at any temperature that the paper tried, unless one foreign solid stayed favoured. The figures are rev-vdW-DF2's. Its new cases are too few for a pass. Of 6 processes that grew the metal, it grew it in 3, but all of those are just old cases with one more dose. In 6 that grew an oxide or a nitride, it grew no metal, but nothing else either. For 7 precursors, its temperatures of decomposition were a mean 219 K from the published ones (42% of the absolute temperature; +162 K with its sign), or 120 K (23%; +40 K) if their carbon can become graphite, against 85 K for guessing their median. Many of the published ones are only upper bounds, and one is disputed. On the old cases, which are no test of the changes, it grew the metal in 19 of the 24 that did (RPBE in 4, and rev-vdW-DF2 in 2 if every adsorbate crowds every other), and wrongly in 3 of the 11 that didn't. It was off by 78 K (16%; +58 K) in 18 lowest reported temperatures of growth, against 47 K for guessing, and by 267 K (50%; +255 K) in 8 of decomposition, or 126 K (24%; +37 K) with graphite, against 86 K. Temperatures outside 50 to 650 °C count as those ends, and without graphite 9 of the 15 precursors didn't decompose below 650 °C. Most of the processes that grew the metal burn the ligands of Ru, Rh or Ir, and none confirms the model's growth from a chloride, or of a silicide or an aluminide. The model also missed our pass mark on published processes for Co, Cu, Ni, Pt, W and four nitrides, with no silicide or aluminide among them. They were listed beforehand, but the model was then changed after runs on closely related cycles, and a few weren't calculated. In rev-vdW-DF2 it grew the metal in 13 of 15 that did (7 if every adsorbate crowds every other, and 4 in RPBE), though two of those were only a Cu precursor's own decomposition. The count stayed at 13 until more of nitrogen's steps were added, which made it 14, but that came after these results had been seen, so the gain is no test. It grew the metal in just 2 of 12 more that had been set aside as poorer tests. It grew a conducting nitride in 2 of 10 that did, and only from 450 °C. Of 28 that gave an oxide, another nitride or nothing, it wrongly grew the conductor in 11 (4 with that crowding), and nothing in 14. With O₂ or O₃ as the only co-reactant, all 12 processes of Co, Cu, Ni and W really gave oxides, but it gave the metal in 7. It was off by a mean 122 K (23% of the absolute temperature; +89 K with its sign) in 11 lowest reported temperatures of growth, most of all on the nitrides, against 79 K for guessing their median. In 11 temperatures of decomposition, many only bounds and none on Cu or Ni, it was off by 264 K (51%; +264 K), or 135 K (26%; +84 K) with graphite, against 66 K. Those figures count as 650 °C the 2 that didn't grow below that, and the 7 that didn't decompose (1 with graphite)."], "members": [{"member": "Ru(C2H5)Cp(CO)2", "note": "With shared crowding, 0 K. The precursor's own deposition leaves 150 K of rev-vdW-DF2's window if its carbon can also become graphite with no barrier. The model keeps such atoms on top, for another dose to remove, so a real film may be less pure, or that solid. The precursor's carbon has no sink in the model's main runs, so any that stays shuts the face, and limits the growth by assumption. A lack of deposition by the precursor alone, or a window's upper end, is therefore no sign that it's stable. Only bare C atoms and chains become graphite, so any other fragments can jam the face, and delay that by over 100 K. RuO3 leaves as fast as its vapour pressure in the model allows at 625 to 650 °C in r²SCAN+rVV10. That rate is an upper bound, and the pressure can be several powers of ten off, so any etching, onset or end of growth there is unsure. Near or below the simulated amounts of O*, DFT's layers rebuild the face or react, so their saturation is unsure, and a real face may go on reacting.", "r²SCAN+rVV10": 250.0, "optB88-vdW": 250.0, "RPBE": 225.0}, {"member": "Ru(C6H6)(chd)", "note": "With shared crowding, 0 K. The precursor's own deposition leaves 125 K of rev-vdW-DF2's window if its carbon can also become graphite with no barrier. The model keeps such atoms on top, for another dose to remove, so a real film may be less pure, or that solid. The precursor's carbon has no sink in the model's main runs, so any that stays shuts the face, and limits the growth by assumption. A lack of deposition by the precursor alone, or a window's upper end, is therefore no sign that it's stable. Only bare C atoms and chains become graphite, so any other fragments can jam the face, and delay that by over 100 K. RuO3 leaves as fast as its vapour pressure in the model allows at 625 to 650 °C in r²SCAN+rVV10. That rate is an upper bound, and the pressure can be several powers of ten off, so any etching, onset or end of growth there is unsure. Only thresholds tell the two apart, so it may still rise in step with the dose. Near or below the simulated amounts of O*, DFT's layers rebuild the face or react, so their saturation is unsure, and a real face may go on reacting.", "r²SCAN+rVV10": 200.0, "optB88-vdW": 275.0, "RPBE": 0.0}, {"member": "Ru(CH2CHCHCH2)(PhEt)", "note": "With shared crowding, 175 K. The model keeps such atoms on top, for another dose to remove, so a real film may be less pure, or that solid. As the precursor lands, a ligand already lets go of much of its hold on the metal, so its binding includes that, and its first barriers aren't those of the whole molecule. Whether a search finds such a form is partly chance, and can make similar precursors' binding differ by over 2 eV. The precursor's carbon has no sink in the model's main runs, so any that stays shuts the face, and limits the growth by assumption. A lack of deposition by the precursor alone, or a window's upper end, is therefore no sign that it's stable. In the other limit, if its carbon can also become graphite with no barrier, which may be too easy, the precursor alone first goes on depositing at 400 °C in rev-vdW-DF2. Only bare C atoms and chains become graphite, so any other fragments can jam the face, and delay that by over 100 K. RuO3 leaves as fast as its vapour pressure in the model allows at 625 to 650 °C in r²SCAN+rVV10. That rate is an upper bound, and the pressure can be several powers of ten off, so any etching, onset or end of growth there is unsure. At 50 to 75 °C in rev-vdW-DF2; 75 and 125 to 175 °C in RPBE the cycles don't settle, but swing, and their mean is given. Such swings need the model's uniform layer, and may not be real. Near or below the simulated amounts of O*, DFT's layers rebuild the face or react, so their saturation is unsure, and a real face may go on reacting.", "r²SCAN+rVV10": 300.0, "optB88-vdW": 375.0}, {"member": "Ru(EtCp)(dmpd)", "note": "With shared crowding, 100 K. The precursor's own deposition leaves 125 K of rev-vdW-DF2's window if its carbon can also become graphite with no barrier. The model keeps such atoms on top, for another dose to remove, so a real film may be less pure, or that solid. The precursor's carbon has no sink in the model's main runs, so any that stays shuts the face, and limits the growth by assumption. A lack of deposition by the precursor alone, or a window's upper end, is therefore no sign that it's stable. Only bare C atoms and chains become graphite, so any other fragments can jam the face, and delay that by over 100 K. RuO3 leaves as fast as its vapour pressure in the model allows at 625 to 650 °C in r²SCAN+rVV10. That rate is an upper bound, and the pressure can be several powers of ten off, so any etching, onset or end of growth there is unsure. Near or below the simulated amounts of O*, DFT's layers rebuild the face or react, so their saturation is unsure, and a real face may go on reacting.", "r²SCAN+rVV10": 225.0, "optB88-vdW": 225.0, "RPBE": 0.0}, {"member": "Ru(EtCp)2", "note": "With shared crowding, 75 K. The precursor's own deposition leaves 150 K of rev-vdW-DF2's window if its carbon can also become graphite with no barrier. The model keeps such atoms on top, for another dose to remove, so a real film may be less pure, or that solid. The precursor's carbon has no sink in the model's main runs, so any that stays shuts the face, and limits the growth by assumption. A lack of deposition by the precursor alone, or a window's upper end, is therefore no sign that it's stable. Only bare C atoms and chains become graphite, so any other fragments can jam the face, and delay that by over 100 K. RuO3 leaves as fast as its vapour pressure in the model allows at 625 to 650 °C in r²SCAN+rVV10. That rate is an upper bound, and the pressure can be several powers of ten off, so any etching, onset or end of growth there is unsure. Near or below the simulated amounts of O*, DFT's layers rebuild the face or react, so their saturation is unsure, and a real face may go on reacting.", "r²SCAN+rVV10": 225.0, "optB88-vdW": 225.0, "RPBE": 0.0}, {"member": "Ru(Me-amd)2(CO)2", "note": "With shared crowding, 175 K. The precursor's own deposition leaves 0 K of rev-vdW-DF2's window if its carbon can also become graphite with no barrier. The model keeps such atoms on top, for another dose to remove, so a real film may be less pure, or that solid. As the precursor lands, a ligand already lets go of much of its hold on the metal, so its binding includes that, and its first barriers aren't those of the whole molecule. Whether a search finds such a form is partly chance, and can make similar precursors' binding differ by over 2 eV. The precursor's carbon has no sink in the model's main runs, so any that stays shuts the face, and limits the growth by assumption. A lack of deposition by the precursor alone, or a window's upper end, is therefore no sign that it's stable. In the other limit, if its carbon can also become graphite with no barrier, which may be too easy, the precursor alone first goes on depositing at 125 °C in rev-vdW-DF2. Only bare C atoms and chains become graphite, so any other fragments can jam the face, and delay that by over 100 K. RuO3 leaves as fast as its vapour pressure in the model allows at 625 to 650 °C in r²SCAN+rVV10. That rate is an upper bound, and the pressure can be several powers of ten off, so any etching, onset or end of growth there is unsure. Near or below the simulated amounts of O*, DFT's layers rebuild the face or react, so their saturation is unsure, and a real face may go on reacting.", "r²SCAN+rVV10": 275.0, "RPBE": 0.0}, {"member": "Ru(PhEt)(chd)", "note": "With shared crowding, 0 K. The model keeps such atoms on top, for another dose to remove, so a real film may be less pure, or that solid. The precursor's carbon has no sink in the model's main runs, so any that stays shuts the face, and limits the growth by assumption. A lack of deposition by the precursor alone, or a window's upper end, is therefore no sign that it's stable. Only bare C atoms and chains become graphite, so any other fragments can jam the face, and delay that by over 100 K. RuO3 leaves as fast as its vapour pressure in the model allows at 625 to 650 °C in r²SCAN+rVV10. That rate is an upper bound, and the pressure can be several powers of ten off, so any etching, onset or end of growth there is unsure. Growth counts as self-limited at 75 to 150 and 400 to 475 °C in optB88-vdW, but may not be saturated, since at up to 100 K less the deposit rises steeply with a longer dose. Near or below the simulated amounts of O*, DFT's layers rebuild the face or react, so their saturation is unsure, and a real face may go on reacting.", "r²SCAN+rVV10": 275.0, "RPBE": 0.0}, {"member": "Ru(acac)2(CO)2", "note": "With shared crowding, 50 K. The precursor's own deposition leaves 100 K of rev-vdW-DF2's window if its carbon can also become graphite with no barrier. The model keeps such atoms on top, for another dose to remove, so a real film may be less pure, or that solid. As the precursor lands, a ligand already lets go of much of its hold on the metal, so its binding includes that, and its first barriers aren't those of the whole molecule. Whether a search finds such a form is partly chance, and can make similar precursors' binding differ by over 2 eV. The precursor's carbon has no sink in the model's main runs, so any that stays shuts the face, and limits the growth by assumption. A lack of deposition by the precursor alone, or a window's upper end, is therefore no sign that it's stable. In the other limit, if its carbon can also become graphite with no barrier, which may be too easy, the precursor alone first goes on depositing at 150 °C in rev-vdW-DF2. Only bare C atoms and chains become graphite, so any other fragments can jam the face, and delay that by over 100 K. RuO3 leaves as fast as its vapour pressure in the model allows at 625 to 650 °C in r²SCAN+rVV10. That rate is an upper bound, and the pressure can be several powers of ten off, so any etching, onset or end of growth there is unsure. Near or below the simulated amounts of O*, DFT's layers rebuild the face or react, so their saturation is unsure, and a real face may go on reacting.", "optB88-vdW": 375.0, "RPBE": 0.0}, {"member": "Ru(acac)3", "note": "With shared crowding, 50 K. The precursor's own deposition leaves 25 K of rev-vdW-DF2's window if its carbon can also become graphite with no barrier. The model keeps such atoms on top, for another dose to remove, so a real film may be less pure, or that solid. As the precursor lands, a ligand already lets go of much of its hold on the metal, so its binding includes that, and its first barriers aren't those of the whole molecule. Whether a search finds such a form is partly chance, and can make similar precursors' binding differ by over 2 eV. The precursor's carbon has no sink in the model's main runs, so any that stays shuts the face, and limits the growth by assumption. A lack of deposition by the precursor alone, or a window's upper end, is therefore no sign that it's stable. In the other limit, if its carbon can also become graphite with no barrier, which may be too easy, the precursor alone first goes on depositing at 175 °C in rev-vdW-DF2. Only bare C atoms and chains become graphite, so any other fragments can jam the face, and delay that by over 100 K. RuO3 leaves as fast as its vapour pressure in the model allows at 625 to 650 °C in r²SCAN+rVV10. That rate is an upper bound, and the pressure can be several powers of ten off, so any etching, onset or end of growth there is unsure. Near or below the simulated amounts of O*, DFT's layers rebuild the face or react, so their saturation is unsure, and a real face may go on reacting.", "r²SCAN+rVV10": 250.0, "optB88-vdW": 275.0, "RPBE": 25.0}, {"member": "Ru(chd)(CO)3", "note": "With shared crowding, 0 K. At 75 °C rev-vdW-DF2 favours solid RuO2 after O2, by 0.86 eV an atom. The model keeps such atoms on top, for another dose to remove, so a real film may be less pure, or that solid. As the precursor lands, a ligand already lets go of much of its hold on the metal, so its binding includes that, and its first barriers aren't those of the whole molecule. Whether a search finds such a form is partly chance, and can make similar precursors' binding differ by over 2 eV. The precursor's carbon has no sink in the model's main runs, so any that stays shuts the face, and limits the growth by assumption. A lack of deposition by the precursor alone, or a window's upper end, is therefore no sign that it's stable. In the other limit, if its carbon can also become graphite with no barrier, which may be too easy, the precursor alone first goes on depositing at 75 °C in rev-vdW-DF2. Only bare C atoms and chains become graphite, so any other fragments can jam the face, and delay that by over 100 K. RuO3 leaves as fast as its vapour pressure in the model allows at 625 to 650 °C in r²SCAN+rVV10. That rate is an upper bound, and the pressure can be several powers of ten off, so any etching, onset or end of growth there is unsure. Near or below the simulated amounts of O*, DFT's layers rebuild the face or react, so their saturation is unsure, and a real face may go on reacting.", "RPBE": 25.0}, {"member": "Ru(cymene)(chd)", "note": "With shared crowding, 25 K. The model keeps such atoms on top, for another dose to remove, so a real film may be less pure, or that solid. The precursor's carbon has no sink in the model's main runs, so any that stays shuts the face, and limits the growth by assumption. A lack of deposition by the precursor alone, or a window's upper end, is therefore no sign that it's stable. Only bare C atoms and chains become graphite, so any other fragments can jam the face, and delay that by over 100 K. RuO3 leaves as fast as its vapour pressure in the model allows at 625 to 650 °C in r²SCAN+rVV10. That rate is an upper bound, and the pressure can be several powers of ten off, so any etching, onset or end of growth there is unsure. Such swings need the model's uniform layer, and may not be real. Near or below the simulated amounts of O*, DFT's layers rebuild the face or react, so their saturation is unsure, and a real face may go on reacting.", "r²SCAN+rVV10": 225.0, "optB88-vdW": 300.0, "RPBE": 0.0}, {"member": "Ru(dmbd)(CO)3", "note": "With shared crowding, 50 K. The model keeps such atoms on top, for another dose to remove, so a real film may be less pure, or that solid. As the precursor lands, a ligand already lets go of much of its hold on the metal, so its binding includes that, and its first barriers aren't those of the whole molecule. Whether a search finds such a form is partly chance, and can make similar precursors' binding differ by over 2 eV. The precursor's carbon has no sink in the model's main runs, so any that stays shuts the face, and limits the growth by assumption. A lack of deposition by the precursor alone, or a window's upper end, is therefore no sign that it's stable. Only bare C atoms and chains become graphite, so any other fragments can jam the face, and delay that by over 100 K. RuO3 leaves as fast as its vapour pressure in the model allows at 625 to 650 °C in r²SCAN+rVV10. That rate is an upper bound, and the pressure can be several powers of ten off, so any etching, onset or end of growth there is unsure. Such swings need the model's uniform layer, and may not be real. Near or below the simulated amounts of O*, DFT's layers rebuild the face or react, so their saturation is unsure, and a real face may go on reacting."}, {"member": "Ru(dmpd)2", "note": "With shared crowding, 175 K. The precursor's own deposition leaves 50 K of rev-vdW-DF2's window if its carbon can also become graphite with no barrier. The model keeps such atoms on top, for another dose to remove, so a real film may be less pure, or that solid. The precursor's carbon has no sink in the model's main runs, so any that stays shuts the face, and limits the growth by assumption. A lack of deposition by the precursor alone, or a window's upper end, is therefore no sign that it's stable. In the other limit, if its carbon can also become graphite with no barrier, which may be too easy, the precursor alone first goes on depositing at 125 °C in rev-vdW-DF2. Only bare C atoms and chains become graphite, so any other fragments can jam the face, and delay that by over 100 K. RuO3 leaves as fast as its vapour pressure in the model allows at 625 to 650 °C in r²SCAN+rVV10. That rate is an upper bound, and the pressure can be several powers of ten off, so any etching, onset or end of growth there is unsure. At 75 °C in rev-vdW-DF2; 100 °C in r²SCAN+rVV10; 100 °C in optB88-vdW the cycles don't settle, but swing, and their mean is given. Such swings need the model's uniform layer, and may not be real. Near or below the simulated amounts of O*, DFT's layers rebuild the face or react, so their saturation is unsure, and a real face may go on reacting.", "RPBE": 0.0}, {"member": "Ru(tmm)(CO)3", "note": "With shared crowding, 50 K. The model keeps such atoms on top, for another dose to remove, so a real film may be less pure, or that solid. The precursor's carbon has no sink in the model's main runs, so any that stays shuts the face, and limits the growth by assumption. A lack of deposition by the precursor alone, or a window's upper end, is therefore no sign that it's stable. Only bare C atoms and chains become graphite, so any other fragments can jam the face, and delay that by over 100 K. RuO3 leaves as fast as its vapour pressure in the model allows at 625 to 650 °C in r²SCAN+rVV10. That rate is an upper bound, and the pressure can be several powers of ten off, so any etching, onset or end of growth there is unsure. Near or below the simulated amounts of O*, DFT's layers rebuild the face or react, so their saturation is unsure, and a real face may go on reacting.", "r²SCAN+rVV10": 375.0}, {"member": "RuCp2", "note": "With shared crowding, 0 K. The precursor's own deposition leaves 100 K of rev-vdW-DF2's window if its carbon can also become graphite with no barrier. The model keeps such atoms on top, for another dose to remove, so a real film may be less pure, or that solid. The precursor's carbon has no sink in the model's main runs, so any that stays shuts the face, and limits the growth by assumption. A lack of deposition by the precursor alone, or a window's upper end, is therefore no sign that it's stable. Only bare C atoms and chains become graphite, so any other fragments can jam the face, and delay that by over 100 K. RuO3 leaves as fast as its vapour pressure in the model allows at 625 to 650 °C in r²SCAN+rVV10. That rate is an upper bound, and the pressure can be several powers of ten off, so any etching, onset or end of growth there is unsure.", "r²SCAN+rVV10": 200.0, "optB88-vdW": 175.0, "RPBE": 0.0}]}]}